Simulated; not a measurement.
{"title": "S dissolved in ZrSi₂, between its sites and at its vacancies", "series": ["Light impurities in ZrSi₂, at Si vacancies", "Light impurities in ZrSi₂, at Zr vacancies", "Light impurities in ZrSi₂, between the sites", "S in silicides, at vacancies", "S in silicides, between the sites"], "method": "Plane-wave PAW DFT in VASP 6.6.1, in a neutral periodic cell of the ideal crystal, of fixed size, with no spin–orbit coupling. The supercells have no spin, though PBEsol tested the guest's main structures for a moment. The learned potentials PET-MAD-S 1.6 and PET-OMat-S 1.0 proposed structures and shaped the optimiser's steps, and give none of the values. r²SCAN relaxed them with quicker settings: a coarse 2×2×2 k-mesh, a smearing of 0.2 eV, a cutoff of 400 eV, and softer PAW datasets, some with fewer semicore shells. Those also gave the guest's force constants, by central differences with the host held still. Its final energies are single points at 500 eV, with the recommended or harder datasets, on a 4×4×4 mesh in the coarse mesh's density (Harris's energy), extrapolated from a smearing of 0.1 eV to none. For those each structure was given any symmetry that it had within 0.1 Å, and stretched to those datasets' lattice, which was relaxed at 800 eV. r²SCAN+rVV10, PBEsol and RPBE gave single points at those structures on the coarse mesh, stretched to each one's own lattice (for r²SCAN+rVV10 only to first order, by the pressure), and take r²SCAN's correction for the mesh and its force constants. Each relaxed its own gases and elements.", "search": "Each potential relaxed the guest from starts all over the crystal and within 2.8 Å of each vacancy, and shook the lowest forms. Forms with a neighbour of another element in the vacancy, and the guest at that neighbour's site, were also sought. r²SCAN screened the unlike low ones by single points, and relaxed the likeliest. A lower form can be missed, and the guest meets no other defect or guest. Twenty random cases were searched again, harder and from another seed but with the same potentials. They gave no lower interstitial, and one trap that was 0.04 eV lower. ", "definitions": "A solution energy is that of putting one guest atom in the crystal, in the lowest form found, and is positive where that costs energy. It's static unless it has the zero-point energies, of the guest and the gas alone. At a vacancy the guest may take the empty site or lie beside it, and the removed atom joins its own pure element (diamond-cubic Si; hexagonal close-packed Zr), so those energies are lower in a crystal that is poor in that element, and the sites are not for one equilibrium. A binding energy is that gained when an interstitial guest meets a vacancy that is already there. A solubility is the guests per host atom in equilibrium with 1 bar of each named gas, for an ideal gas and guests that don't meet. Above about −2 it only says how far the guest's activity must fall for the solution to be dilute, and any compound that the guest forms with the host would cap it. Values at a temperature count the guest's own harmonic vibrations and its equivalent places, but not the host's vibrations, expansion, melting or changes of phase, which can be worth a decade or two. A relaxation volume is the defect's swelling of the crystal at a fixed shape: the rise in the cell's pressure times its volume, over the bulk modulus for an even scaling of the perfect crystal. A free crystal's can differ much where the crystal is anisotropic or its atoms shift under pressure, and a small one even in sign. The strain energy is roughly what the even swelling would release, and hasn't been taken off.", "known_errors": "We found no sound measurement for this sort of guest and host, so these values are unchecked. In tests, a still finer mesh moved solution and binding energies by up to 0.07 eV (6%) in eight cases, harder datasets at 600 eV by up to 0.04 eV (1%) in six, and a self-consistent density moved five solution energies by up to 0.03 eV (1%). Seventeen metals' vacancies were within 3% of a second program's. The fine mesh's own correction can be 0.6 eV (20 to 60%), so the other methods, which borrow it, aren't wholly independent. The cell's size wasn't tested. Relaxation volumes come from the coarse mesh, and were up to 12% off for five interstitials, and probably about 20% for copper's vacancy, though one doubtful test gave 50%.", "host": {"name": "ZrSi₂", "structure": "ZrSi₂ type (C49)", "space_group": "Cmcm (63)", "r²SCAN lattice constants, Å": [3.688, 14.867, 3.666], "r²SCAN bulk modulus, under a uniform stretch with no relaxation, GPa": 136, "supercell": "120 sites, about 14 Å or more from their images", "formation energy, eV per atom": {"r²SCAN": -0.66, "r²SCAN+rVV10": -0.68, "PBEsol": -0.76, "RPBE": -0.63}, "r²SCAN mean Bader charges, e": {"Zr": 1.41, "Si": -0.71}}, "forms": {"as an interstitial": {"solution energy, eV": {"from S₂ gas": {"static": {"r²SCAN": 2.56, "r²SCAN+rVV10": 2.41, "PBEsol": 2.29, "RPBE": 2.77}, "with zero-point energies": {"r²SCAN": 2.58, "r²SCAN+rVV10": 2.43, "PBEsol": 2.31, "RPBE": 2.79}}, "from H₂S, leaving H₂": {"static": {"r²SCAN": 3.38, "r²SCAN+rVV10": 3.23, "PBEsol": 3.26, "RPBE": 3.54}, "with zero-point energies": {"r²SCAN": 3.28, "r²SCAN+rVV10": 3.13, "PBEsol": 3.16, "RPBE": 3.45}}}, "agreement": "r²SCAN, r²SCAN+rVV10, PBEsol and RPBE put the static solution energy from S₂ gas from 2.29 to 2.77 eV, a spread of 19% of r²SCAN's value.", "log₁₀ of the solubility in this form": {"under S₂": {"100 °C": {"r²SCAN": -39.6, "r²SCAN+rVV10": -37.6, "PBEsol": -36.0, "RPBE": -42.4}, "400 °C": {"r²SCAN": -23.9, "r²SCAN+rVV10": -22.8, "PBEsol": -21.9, "RPBE": -25.5}, "800 °C": {"r²SCAN": -16.6, "r²SCAN+rVV10": -15.9, "PBEsol": -15.3, "RPBE": -17.6}}, "under H₂S and H₂": {"100 °C": {"r²SCAN": -47.5, "r²SCAN+rVV10": -45.5, "PBEsol": -45.9, "RPBE": -49.7}, "400 °C": {"r²SCAN": -27.3, "r²SCAN+rVV10": -26.2, "PBEsol": -26.4, "RPBE": -28.5}, "800 °C": {"r²SCAN": -17.7, "r²SCAN+rVV10": -17.0, "PBEsol": -17.2, "RPBE": -18.5}}}, "r²SCAN's lowest form": {"form": "The guest is on a site of Si, 0.42 Å from its centre. An atom of Si (2.4 Å from the guest) lies off the sites, or shares one.", "guest's nearest atoms' distances, Å": {"Si": [2.42, 2.48, 2.48], "Zr": [2.66, 2.77, 2.77, 3.11]}, "guest's Bader charge, e": -1.2, "guest's Bader volume, Å³": 18.9, "quanta of the guest's vibrations, meV": [24, 25, 31], "relaxation volume, Å³": 17.4, "strain energy of the fixed cell, eV": 0.06, "atoms around the guest (x y z from it, Å)": "Si 2.31 0.70 0.00; Si -1.58 -0.06 -1.91; Si -1.58 -0.06 1.91; Zr -1.49 -2.20 0.00; Zr 0.40 2.04 -1.83; Zr 0.40 2.04 1.83; Zr 2.32 -2.08 0.00; Si 2.30 -0.08 -2.16; Si 2.30 -0.08 2.16; Si -1.45 2.93 0.00; Si -3.32 -0.07 0.00"}, "other low forms": [{"static energy over that form, eV": {"r²SCAN": 0.1, "r²SCAN+rVV10": 0.1, "PBEsol": 0.09, "RPBE": 0.1}, "in r²SCAN": {"form": "The guest is on a site of Si, 0.42 Å from its centre. An atom of Si (2.4 Å from the guest) lies off the sites, or shares one.", "guest's nearest atoms' distances, Å": {"Si": [2.39, 2.48, 2.48], "Zr": [2.65, 2.79, 2.79, 3.09]}, "guest's Bader charge, e": -1.2, "guest's Bader volume, Å³": 18.8, "quanta of the guest's vibrations, meV": [22, 23, 32], "relaxation volume, Å³": 17.6, "strain energy of the fixed cell, eV": 0.07, "atoms around the guest (x y z from it, Å)": "Si 0.00 -0.71 2.28; Si 1.93 0.06 -1.55; Si -1.93 0.06 -1.55; Zr 0.00 2.19 -1.49; Zr 1.84 -2.05 0.41; Zr -1.84 -2.05 0.41; Zr 0.00 2.08 2.28; Si 2.17 0.07 2.28; Si -2.17 0.07 2.28; Si 0.00 -2.94 -1.44; Si 0.00 0.04 -3.30"}}]}, "at the Si vacancy": {"site": "Si has 2 kinds of site, and its lowest vacancy found is on the Wyckoff site 4c alone, and on another site 4c with the guest, so the binding energy includes that move.", "lone vacancy's formation energy, eV": {"r²SCAN": 0.84, "r²SCAN+rVV10": 0.94, "PBEsol": 1.29, "RPBE": 0.91}, "solution energy, with the making of the vacancy, eV": {"from S₂ gas": {"static": {"r²SCAN": -0.26, "r²SCAN+rVV10": -0.39, "PBEsol": -0.27, "RPBE": 0.15}, "with zero-point energies": {"r²SCAN": -0.24, "r²SCAN+rVV10": -0.38, "PBEsol": -0.25, "RPBE": 0.17}}, "from H₂S, leaving H₂": {"static": {"r²SCAN": 0.56, "r²SCAN+rVV10": 0.42, "PBEsol": 0.7, "RPBE": 0.93}, "with zero-point energies": {"r²SCAN": 0.46, "r²SCAN+rVV10": 0.32, "PBEsol": 0.6, "RPBE": 0.83}}}, "binding energy, eV": {"static": {"r²SCAN": 3.66, "r²SCAN+rVV10": 3.75, "PBEsol": 3.85, "RPBE": 3.53}, "with zero-point energies": {"r²SCAN": 3.67, "r²SCAN+rVV10": 3.75, "PBEsol": 3.85, "RPBE": 3.53}}, "agreement": "r²SCAN, r²SCAN+rVV10, PBEsol and RPBE put the static binding energy from 3.53 to 3.85 eV, a spread of 9% of r²SCAN's value.", "log₁₀ of the vacancies per host atom that would trap half of the guests": {"100 °C": {"r²SCAN": -49.7, "r²SCAN+rVV10": -50.8, "PBEsol": -52.2, "RPBE": -47.8}, "400 °C": {"r²SCAN": -27.6, "r²SCAN+rVV10": -28.2, "PBEsol": -29.0, "RPBE": -26.6}, "800 °C": {"r²SCAN": -17.3, "r²SCAN+rVV10": -17.7, "PBEsol": -18.2, "RPBE": -16.7}}, "in r²SCAN": {"form": "The guest is on a site of Si, 0.01 Å from its centre.", "guest's nearest atoms' distances, Å": {"Si": [2.73, 2.73, 2.73, 2.73, 3.48, 3.48, 3.49, 3.49], "Zr": [2.77, 2.77, 2.78, 2.78]}, "guest's Bader charge, e": -1.06, "guest's Bader volume, Å³": 19.6, "quanta of the guest's vibrations, meV": [23, 24, 29], "relaxation volume, Å³": 3.2, "strain energy of the fixed cell, eV": 0.0, "atoms around the guest (x y z from it, Å)": "Si -1.94 -0.01 -1.92; Si -1.94 -0.01 1.92; Si 1.94 -0.01 -1.92; Si 1.94 -0.01 1.92; Zr 0.00 -2.09 -1.82; Zr 0.00 -2.09 1.82; Zr 1.84 2.08 0.00; Zr -1.84 2.08 0.00; Si 0.00 2.95 1.84; Si 0.00 2.95 -1.84; Si 1.84 -2.96 0.00; Si -1.84 -2.96 0.00"}}, "at the Zr vacancy": {"lone vacancy's formation energy, eV": {"r²SCAN": 3.66, "r²SCAN+rVV10": 3.74, "PBEsol": 3.68, "RPBE": 3.37}, "solution energy, with the making of the vacancy, eV": {"from S₂ gas": {"static": {"r²SCAN": 3.84, "r²SCAN+rVV10": 3.72, "PBEsol": 3.67, "RPBE": 3.9}, "with zero-point energies": {"r²SCAN": 3.86, "r²SCAN+rVV10": 3.74, "PBEsol": 3.69, "RPBE": 3.92}}, "from H₂S, leaving H₂": {"static": {"r²SCAN": 4.66, "r²SCAN+rVV10": 4.53, "PBEsol": 4.64, "RPBE": 4.67}, "with zero-point energies": {"r²SCAN": 4.56, "r²SCAN+rVV10": 4.44, "PBEsol": 4.54, "RPBE": 4.58}}}, "binding energy, eV": {"static": {"r²SCAN": 2.38, "r²SCAN+rVV10": 2.43, "PBEsol": 2.31, "RPBE": 2.24}, "with zero-point energies": {"r²SCAN": 2.38, "r²SCAN+rVV10": 2.43, "PBEsol": 2.31, "RPBE": 2.24}}, "agreement": "r²SCAN, r²SCAN+rVV10, PBEsol and RPBE put the static binding energy from 2.24 to 2.43 eV, a spread of 8% of r²SCAN's value.", "log₁₀ of the vacancies per host atom that would trap half of the guests": {"100 °C": {"r²SCAN": -32.8, "r²SCAN+rVV10": -33.6, "PBEsol": -31.9, "RPBE": -31.0}, "400 °C": {"r²SCAN": -18.5, "r²SCAN+rVV10": -18.9, "PBEsol": -17.9, "RPBE": -17.5}, "800 °C": {"r²SCAN": -11.8, "r²SCAN+rVV10": -12.0, "PBEsol": -11.4, "RPBE": -11.1}}, "in r²SCAN": {"form": "The guest is on a site of Si, 0.11 Å from its centre. Sites with no atom of their own within 0.7 Å: Si (2.3 Å from the guest), Zr (2.9 Å from the guest). An atom of Si (2.8 Å from the guest) lies off the sites, or shares one. An atom of Si (3.6 Å from the guest) lies off the sites, or shares one.", "guest's nearest atoms' distances, Å": {"Si": [2.44, 2.75], "Zr": [2.67, 2.73, 2.73, 2.78, 2.88]}, "guest's Bader charge, e": -1.27, "guest's Bader volume, Å³": 20.5, "quanta of the guest's vibrations, meV": [25, 28, 29], "relaxation volume, Å³": 2.2, "strain energy of the fixed cell, eV": 0.0, "atoms around the guest (x y z from it, Å)": "Si -0.09 -1.57 1.88; Zr 1.78 0.92 -1.75; Zr -1.85 0.94 -1.77; Zr 1.78 0.93 1.86; Si -0.88 -2.38 -1.07; Zr -1.84 0.94 1.86; Zr 1.76 -2.27 0.06; Si -0.03 -0.11 -3.49"}}}, "run_times": ["a perfect crystal, relaxed in r²SCAN in VASP, 4 runs (2 to 6 atoms): 74 to 1,151 s each on 32 vCPUs (AMD EPYC, Intel Xeon).", "a perfect crystal, relaxed in PBEsol in VASP, 3 runs (2 to 6 atoms): 35 to 1,003 s each on 32 vCPUs (AMD EPYC).", "a perfect crystal, relaxed in RPBE in VASP, 3 runs (2 to 6 atoms): 33 to 723 s each on 32 vCPUs (AMD EPYC, Intel Xeon).", "a perfect crystal, relaxed in r²SCAN+rVV10 in VASP, 3 runs (2 to 6 atoms): 77 to 1,486 s each on 32 vCPUs (AMD EPYC).", "a reference gas, relaxed in r²SCAN in VASP, with its vibrations, 3 runs (2 to 3 atoms): 197 to 384 s each on 16 vCPUs (AMD EPYC).", "a reference gas, relaxed in PBEsol in VASP, with its vibrations, 3 runs (2 to 3 atoms): 159 to 232 s each on 16 vCPUs (AMD EPYC).", "a reference gas, relaxed in RPBE in VASP, with its vibrations, 3 runs (2 to 3 atoms): 90 to 222 s each on 16 vCPUs (AMD EPYC, Intel Xeon).", "a reference gas, relaxed in r²SCAN+rVV10 in VASP, with its vibrations, 3 runs (2 to 3 atoms): 550 to 1,131 s each on 16 vCPUs (AMD EPYC, Intel Xeon).", "single points in r²SCAN and r²SCAN+rVV10 in VASP, with Bader charges by critic2, and r²SCAN's levels on the fine mesh, 13 runs (119 to 121 atoms): 3,557 to 9,404 s each on 32 vCPUs (AMD EPYC, Intel Xeon).", "a PBEsol single point in VASP, on the coarse mesh, 13 runs (119 to 121 atoms): 639 to 1,083 s each on 16 vCPUs (AMD EPYC, Intel Xeon).", "a RPBE single point in VASP, on the coarse mesh, 13 runs (119 to 121 atoms): 636 to 2,780 s each on 16 vCPUs (AMD EPYC, Intel Xeon).", "a search for forms and paths with the learned potential PET-MAD-S 1.6, which only proposes structures (121 atoms): 2,235 s on 8 vCPUs (AMD EPYC).", "a search for forms and paths with the learned potential PET-OMat-S 1.0, which only proposes structures (121 atoms): 2,129 s on 8 vCPUs (AMD EPYC).", "the choice of the next runs, with any further paths from the learned potential PET-MAD-S 1.6, 8 runs: 3 to 496 s each on 4 vCPUs (AMD EPYC).", "a r²SCAN single point in VASP, to screen a proposed structure, 85 runs (119 to 121 atoms): 588 to 2,436 s each on 16 vCPUs (AMD EPYC, Intel Xeon).", "a r²SCAN relaxation in VASP, with the guest's force constants, 6 runs (120 to 121 atoms): 2,031 to 4,923 s each on 32 vCPUs (AMD EPYC, Intel Xeon).", "a r²SCAN search for a saddle in VASP, with the guest's force constants and a descent to its ends, 10 runs (121 atoms): 5,040 to 20,791 s each on 32 vCPUs (AMD EPYC, Intel Xeon).", "PBEsol single points in VASP, with and without spin, 4 runs (120 to 121 atoms): 1,679 to 2,800 s each on 16 vCPUs (AMD EPYC, Intel Xeon).", "a search for single sites' forms with the learned potential PET-MAD-S 1.6, which only proposes structures, 2 runs (119 atoms): 429 to 802 s each on 4 vCPUs (AMD EPYC).", "a search for single sites' forms with the learned potential PET-OMat-S 1.0, which only proposes structures, 2 runs (119 atoms): 279 to 476 s each on 4 vCPUs (AMD EPYC).", "a r²SCAN relaxation in VASP, 2 runs (119 atoms): 895 to 1,904 s each on 32 vCPUs (AMD EPYC, Intel Xeon).", "a search for the guest's forms at a vacancy with the learned potential PET-MAD-S 1.6, which only proposes structures, 4 runs (120 atoms): 282 to 477 s each on 8 vCPUs (AMD EPYC, Intel Xeon).", "a search for the guest's forms at a vacancy with the learned potential PET-OMat-S 1.0, which only proposes structures, 2 runs (120 atoms): 157 to 181 s each on 8 vCPUs (AMD EPYC)."]}